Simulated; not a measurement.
{"subject": "Diffusion of O as an interstitial, or on a site beside an interstitial N atom, along the Σ7 (21-30) twin boundary of TaN (WC type)", "series": ["Interstitials diffusing along the Σ7 (21-30) twin boundary of TaN (WC type), in which the moving element changes", "Diffusion of O as an interstitial, or on a site beside an interstitial N atom, along grain boundaries of TaN (WC type), in which the boundary changes"], "method": "Plane-wave PAW r²SCAN, at a cutoff of 540 eV, with no spin–orbit coupling, zero-point energy, tunnelling or entropy. The periodic cell has 208 sites and one defect, 9.7 Å from its images. Its size is fixed, as are the atoms at its second boundary, 13.0 Å away. The perfect crystal's cell has 128 sites, and meshes that are about as dense. A learned potential proposed the defect's forms and the hops between them, some of several atoms at once, within about 4.5 Å of the boundary. An optimiser of ours then relaxed on r²SCAN's forces the forms that might be lowest, and the forms and saddles of the lowest routes, aiming at 0.03 eV/Å, on 4 k-points and with a Gaussian smearing of 0.25 eV. Those runs had no spin. It passed by those of the host's hops that the potential, corrected by the case's DFT results, put about 0.3 eV or more under their route's top. For some lesser hop it found only a path that stays under the route's top, and no saddle. Hops in which atoms pass from site to site in a ring round the cell were left out. Each relaxed hop was traced from end to end, in steps that move no atom by more than about 1 Å, so a short one may have no points but its ends and its top. No frequencies were calculated. Each energy is a single point on 23 k-points, with a search for lower electronic states, extrapolated from a smearing of 0.15 eV. There the program solves a few k-points and interpolates to the rest, and the search's trials take a coarser mesh. The other methods are such single points on r²SCAN's deciding structures, on 23 k-points, scaled to their own volume of TaN: PBEsol (510 eV, lengths × 0.9954) and RPBE (510 eV, lengths × 1.0098). Lengths, charges and moments are r²SCAN's. A route is a chain of hops that carries O on without end, at least partly along the named direction, and its migration barrier is its highest point over that defect's lowest form. A guest and its vacancy or extra atom travel together, within about half the cell's width, so routes on which they part are left out. Of the host's atoms only N was sent from site to site, so forms and routes with antisites weren't sought, though any that turned up count. They could raise or lower the barrier. Each migration barrier counts from the lowest state in its own cell, so where the boundary binds the mover it can have a higher one than the crystal and still carry more.", "known_errors": "In random cases without a gap, a second search, twice as hard and on another potential, changed the easiest direction's value by 0.03 eV on average (2% of the mean value), and by over 0.1 eV in 4 of 32, and the other direction's by 0.02 eV on average (1% of the mean value), and by over 0.1 eV in 3 of 32. In tests, mostly of metals' grain boundaries, a new search in a cell of about twice the area changed the easiest direction's value by 0.15 eV on average (8% of the mean value), and by over 0.1 eV in 7 of 12, and the other direction's by 0.13 eV on average (6% of the mean value), and by over 0.1 eV in 3 of 11. One ordered boundary or interface at 0 K isn't a real one, which is more disordered and has many routes.", "lab_check": "Too few measurements could be compared to pass or fail our migration barriers in conducting compounds. The mean error of r²SCAN was 1.56 eV for 3 loosely measured activation energies of guests in films of TiN (205% of their size, with all of ours too high). Such measurements disagree widely, and a film may have open gaps between its grains.", "clean_boundary": {"method": "r²SCAN", "crystal": "WC type", "sigma": 7, "disorientation_deg": 38.21, "energy_J_m2": 2.008, "excess_volume_A": 0.55, "work_of_separation_J_m2": 4.87, "roomiest_hole_radius_A": 2.34, "roomiest_hole_radius_in_the_bulk_A": 1.84, "repeat_in_coincidence_cells": 1, "found_by": "A search of 1,916 trials on interatomic potentials, ranked by the learned PET-MAD, varied the grains' slide, the boundary's number of atoms and its repeat, at the crystal's composition. r²SCAN relaxed the lowest candidates, and this is the lowest of those that ended soundly, or the simplest that ties with it. Another form lies within 3% of its energy.", "parted_faces": "That work of separation is to the faces that its cut leaves. "}, "in_the_perfect_crystal": [{"defect": "O as an interstitial, or on a site beside an interstitial N atom", "searched": {"PET-MAD": {"starts": 83, "forms": 16, "paths": 301}, "r²SCAN": {"forms": 1, "paths": 1}}, "forms": [{"form": "A", "O": {"neighbours_A": {"Ta": [1.86, 1.86, 1.86], "N": [2.35, 2.35, 2.35, 2.35, 2.35, 2.35]}, "next_atom_beyond_those_A": 3.35, "Voronoi_volume_A3": 8.2, "from_the_nearest_N_site_A": 2.23, "Bader_charge_e": -1.19}, "over_the_lowest_form_eV": {"r²SCAN": 0.0}}], "main_hops": [{"hop": 1, "between_forms": ["A", "A"], "atoms_that_move_A": [["O", 2.88]], "O_at_the_top": {"neighbours_A": {"N": [2.04, 2.04, 2.04], "Ta": [2.22, 2.22, 2.22, 2.22, 2.22, 2.22]}, "next_atom_beyond_those_A": 3.32, "Voronoi_volume_A3": 8.0, "Bader_charge_e": -1.31}, "top_over_its_two_ends_eV": {"r²SCAN": [4.25, 4.25]}, "top_over_the_lowest_form_eV": {"r²SCAN": 4.25}}], "lowest_route_in_any_direction": {"hops_in_a_repeat": 1, "repeat_A": 2.88, "highest_hop": 1, "migration_barrier_eV": {"r²SCAN": 4.25, "PBEsol": 3.6, "RPBE": 3.76}}}], "at_the_boundary": [{"defect": "O as an interstitial, or on a site beside an interstitial N atom", "searched": {"PET-MAD": {"starts": 202, "forms": 185, "paths": 627}, "r²SCAN": {"forms": 26, "paths": 13, "further_tops_looked_at": 8}}, "forms": [{"form": "A", "O": {"height_A": 1.1, "neighbours_A": {"Ta": [2.17, 2.24, 2.24]}, "next_atom_beyond_those_A": 2.49, "Voronoi_volume_A3": 12.7, "from_the_nearest_N_site_A": 2.7, "Bader_charge_e": -1.36}, "over_the_lowest_form_eV": {"r²SCAN": 0.0}}, {"form": "B", "O": {"height_A": 1.34, "neighbours_A": {"Ta": [2.09, 2.16, 2.17, 2.18, 2.2]}, "next_atom_beyond_those_A": 2.55, "Voronoi_volume_A3": 10.7, "from_the_nearest_N_site_A": 0.04, "Bader_charge_e": -1.36}, "N_atom_farthest_off_a_site": {"height_A": 1.08, "neighbours_A": {"Ta": [2.15, 2.26, 2.27, 2.42, 2.57, 2.58], "N": [2.75, 2.75]}, "next_atom_beyond_those_A": 2.8, "Voronoi_volume_A3": 12.4, "from_the_nearest_N_site_A": 2.67}, "O_to_that_A": 5.04, "host_atoms_well_off_their_sites": 2, "over_the_lowest_form_eV": {"r²SCAN": 0.97}}, {"form": "C", "O": {"height_A": 1.35, "neighbours_A": {"Ta": [2.1, 2.13, 2.16, 2.2, 2.21]}, "next_atom_beyond_those_A": 2.54, "Voronoi_volume_A3": 10.7, "from_the_nearest_N_site_A": 0.06, "Bader_charge_e": -1.36}, "N_atom_farthest_off_a_site": {"height_A": 1.05, "neighbours_A": {"Ta": [2.16, 2.27, 2.28, 2.46, 2.48, 2.52], "N": [2.74, 2.77]}, "next_atom_beyond_those_A": 2.83, "Voronoi_volume_A3": 12.1, "from_the_nearest_N_site_A": 2.65}, "O_to_that_A": 5.08, "host_atoms_well_off_their_sites": 2, "over_the_lowest_form_eV": {"r²SCAN": 1.05}}, {"form": "D", "O": {"height_A": 0.49, "neighbours_A": {"Ta": [1.92, 2.09, 2.09, 2.26], "N": [2.31]}, "next_atom_beyond_those_A": 2.78, "Voronoi_volume_A3": 13.1, "from_the_nearest_N_site_A": 2.15, "Bader_charge_e": -1.36}, "over_the_lowest_form_eV": {"r²SCAN": 1.31}}, {"form": "E", "O": {"height_A": 0.99, "neighbours_A": {"Ta": [2.13, 2.19, 2.21, 2.21, 2.23]}, "next_atom_beyond_those_A": 2.53, "Voronoi_volume_A3": 10.8, "from_the_nearest_N_site_A": 0.14, "Bader_charge_e": -1.34}, "N_atom_farthest_off_a_site": {"height_A": 1.04, "neighbours_A": {"Ta": [2.16, 2.27, 2.28, 2.46, 2.47, 2.52], "N": [2.74]}, "next_atom_beyond_those_A": 2.77, "Voronoi_volume_A3": 12.0, "from_the_nearest_N_site_A": 2.65}, "O_to_that_A": 5.35, "host_atoms_well_off_their_sites": 2, "over_the_lowest_form_eV": {"r²SCAN": 1.55}}, {"form": "F", "O": {"height_A": 1.38, "neighbours_A": {"Ta": [2.12, 2.13, 2.16, 2.17, 2.19]}, "next_atom_beyond_those_A": 2.53, "Voronoi_volume_A3": 10.1, "from_the_nearest_N_site_A": 0.08, "Bader_charge_e": -1.34}, "N_atom_farthest_off_a_site": {"height_A": 1.07, "neighbours_A": {"Ta": [2.17, 2.21, 2.28, 2.46, 2.53, 2.57]}, "next_atom_beyond_those_A": 2.74, "Voronoi_volume_A3": 12.3, "from_the_nearest_N_site_A": 2.65}, "O_to_that_A": 5.04, "host_atoms_well_off_their_sites": 2, "over_the_lowest_form_eV": {"r²SCAN": 2.21}}], "main_hops": [{"hop": 1, "between_forms": ["A", "D"], "atoms_that_move_A": [["O", 1.58]], "O_at_the_top": {"height_A": 0.69, "neighbours_A": {"Ta": [2.01, 2.07, 2.18], "N": [2.39]}, "next_atom_beyond_those_A": 2.59, "Voronoi_volume_A3": 13.4, "Bader_charge_e": -1.34}, "top_over_its_two_ends_eV": {"r²SCAN": [1.6, 0.3]}, "top_over_the_lowest_form_eV": {"r²SCAN": 1.6}}, {"hop": 2, "between_forms": ["B", "F"], "atoms_that_move_A": [["N", 2.65]], "N_at_the_top": {"height_A": 0.25, "neighbours_A": {"Ta": [1.93, 2.14, 2.29, 2.35], "N": [2.43]}, "next_atom_beyond_those_A": 2.63, "Voronoi_volume_A3": 13.1, "Bader_charge_e": -1.53}, "top_over_its_two_ends_eV": {"r²SCAN": [3.52, 2.27]}, "top_over_the_lowest_form_eV": {"r²SCAN": 4.49}}, {"hop": 3, "between_forms": ["C", "E"], "atoms_that_move_A": [["O", 2.45]], "O_at_the_top": {"height_A": 0.98, "neighbours_A": {"Ta": [1.94, 1.99]}, "next_atom_beyond_those_A": 2.28, "Voronoi_volume_A3": 11.8, "Bader_charge_e": -1.36}, "top_over_its_two_ends_eV": {"r²SCAN": [3.45, 2.94]}, "top_over_the_lowest_form_eV": {"r²SCAN": 4.49}}, {"hop": 4, "between_forms": ["one that isn't listed", "one that isn't listed"], "atoms_that_move_A": [["N", 2.73]], "N_at_the_top": {"height_A": 0.39, "neighbours_A": {"Ta": [1.9, 2.19, 2.2, 2.3], "O": [2.38], "N": [2.47]}, "next_atom_beyond_those_A": 2.67, "Voronoi_volume_A3": 11.5, "Bader_charge_e": -1.51}, "top_over_the_lowest_form_eV": {"r²SCAN": 4.52}}], "lowest_route_along_[0001]": {"hops_in_a_repeat": 2, "repeat_A": {"[0001]": 2.88, "[4-510]": 0.0}, "highest_hop": 1, "migration_barrier_eV": {"r²SCAN": 1.6, "PBEsol": 1.51, "RPBE": 1.38}}, "lowest_route_along_[4-510]": {"hops_in_a_repeat": 19, "repeat_A": {"[0001]": 2.88, "[4-510]": 7.77}, "highest_hop": 4, "migration_barrier_eV": {"r²SCAN": 4.52, "PBEsol": 4.27, "RPBE": 4.22}}}], "result": {"in the perfect crystal": {"migration_barrier_eV": {"r²SCAN": 4.25, "PBEsol": 3.6, "RPBE": 3.76}}, "along [0001]": {"migration_barrier_eV": {"r²SCAN": 1.6, "PBEsol": 1.51, "RPBE": 1.38}}, "along [4-510]": {"migration_barrier_eV": {"r²SCAN": 4.52, "PBEsol": 4.27, "RPBE": 4.22}}, "segregation_energy_eV_negative_if_bound": {"r²SCAN": -4.0, "PBEsol": -4.01, "RPBE": -3.63}, "easiest_top_over_the_lowest_state_in_the_perfect_crystal_eV": {"r²SCAN": -2.4, "PBEsol": -2.5, "RPBE": -2.25}, "easiest_direction_less_the_perfect_crystal_eV": {"r²SCAN": -2.65, "PBEsol": -2.08, "RPBE": -2.38}, "agreement": "The methods agree on the sign. In r²SCAN, PBEsol and RPBE the migration barrier is lower along the boundary. They span 0.57 eV, or 22% of the largest.", "with_the_segregation_energy_counted": {"about": "That difference plus the segregation energy is the change in the activation energy of the flux that this defect carries, while it's dilute and in equilibrium with the perfect crystal. A strongly bound one soon fills its sites, and then gains less. Another defect may carry more.", "easiest_direction_less_the_perfect_crystal_eV": {"r²SCAN": -6.65, "PBEsol": -6.1, "RPBE": -6.02}, "agreement": "The methods agree on the sign. In r²SCAN, PBEsol and RPBE that flux has a lower activation energy along the boundary. They span 0.63 eV, or 9% of the largest."}, "log10_rates": {"about": "The common logarithm of (kT/h) exp(−E/kT), per second, with that migration barrier as E. The prefactor is assumed, and entropies and correlation are left out, so it may be off by a few powers of ten. It's for a defect that is already there.", "at_100_C": {"easiest direction": {"r²SCAN": -8.7, "PBEsol": -7.5, "RPBE": -5.7, "spread": 3.0}, "perfect crystal": {"r²SCAN": -44.5, "PBEsol": -35.7, "RPBE": -37.9, "spread": 8.8}}, "at_400_C": {"easiest direction": {"r²SCAN": 1.2, "PBEsol": 1.8, "RPBE": 2.8, "spread": 1.6}, "perfect crystal": {"r²SCAN": -18.7, "PBEsol": -13.8, "RPBE": -15.0, "spread": 4.9}}}}, "structures": {"of": "O as an interstitial, or on a site beside an interstitial N atom, at the boundary, relaxed in r²SCAN", "cell_A": [[5.7695, 7.7693, 0.0], [-5.7695, 7.7693, 0.0], [0.0, 0.0, 26.0802]], "boundary_at_z_A": 13.04, "symbols": "Ta Ta Ta Ta Ta Ta Ta Ta Ta Ta Ta Ta Ta Ta Ta Ta N N N N N N N N N N N N Ta Ta Ta Ta Ta Ta Ta Ta Ta Ta Ta Ta Ta Ta Ta Ta Ta Ta Ta Ta Ta Ta Ta Ta Ta Ta Ta Ta Ta Ta Ta Ta Ta Ta Ta Ta Ta Ta Ta Ta Ta Ta Ta Ta Ta Ta Ta Ta Ta Ta Ta Ta Ta Ta Ta Ta Ta Ta Ta Ta Ta Ta Ta Ta Ta Ta Ta Ta Ta Ta Ta Ta Ta Ta Ta Ta Ta Ta Ta Ta Ta Ta Ta Ta Ta Ta Ta Ta N N N N N N N N N N N N N N N N N N N N N N N N N N N N N N N N N N N N N N N N N N N N N N N N N N N N N N N N N N N N N N N N N N N N N N N N N N N N N N N N N N N N N N N N N N N N O", "lowest_form_A": [[-1.44, 10.6, 0.33], [-1.44, 14.56, 1.42], [-1.44, 12.93, 24.48], [-2.88, 7.93, 25.13], [1.44, 2.83, 0.33], [1.44, 6.79, 1.42], [1.44, 5.16, 24.48], [0.0, 0.16, 25.13], [1.44, 10.6, 0.33], [1.44, 14.56, 1.42], [1.44, 12.93, 24.48], [0.0, 7.93, 25.13], [4.33, 10.6, 0.33], [4.33, 14.56, 1.42], [4.33, 12.93, 24.48], [2.88, 7.93, 25.13], [-1.44, 12.62, 1.13], [-1.44, 9.42, 24.72], [-2.88, 11.55, 25.09], [1.44, 4.85, 1.13], [1.44, 1.65, 24.72], [0.0, 3.78, 25.09], [1.44, 12.62, 1.13], [1.44, 9.42, 24.72], [0.0, 11.55, 25.09], [4.33, 12.62, 1.13], [4.33, 9.42, 24.72], [2.88, 11.55, 25.09], [-2.88, 11.97, 2.54], [-2.88, 9.24, 3.48], [-2.88, 14.26, 4.43], [-2.88, 11.48, 5.43], [-2.88, 8.71, 6.38], [-2.88, 13.71, 7.34], [-2.88, 10.94, 8.34], [-2.88, 8.16, 9.26], [-2.88, 13.15, 10.28], [-1.45, 10.39, 11.42], [-2.88, 15.45, 12.06], [-1.41, 12.69, 13.38], [-1.43, 8.74, 14.46], [-2.88, 11.32, 15.58], [-2.88, 14.06, 16.52], [-2.88, 9.04, 17.47], [-2.88, 11.82, 18.47], [-2.88, 14.6, 19.42], [-2.88, 9.6, 20.38], [-2.88, 12.38, 21.37], [-2.88, 15.15, 22.3], [-2.88, 10.19, 23.31], [0.0, 4.2, 2.54], [0.0, 1.47, 3.48], [0.0, 6.49, 4.43], [0.0, 3.71, 5.43], [0.0, 0.94, 6.38], [0.0, 5.94, 7.34], [0.0, 3.17, 8.34], [0.0, 0.39, 9.25], [0.0, 5.36, 10.28], [1.45, 2.62, 11.42], [-0.01, 7.63, 12.08], [1.41, 4.92, 13.38], [1.43, 0.97, 14.46], [-0.01, 3.55, 15.58], [0.0, 6.29, 16.53], [-0.0, 1.27, 17.47], [0.0, 4.05, 18.47], [0.0, 6.83, 19.42], [0.0, 1.83, 20.38], [0.0, 4.61, 21.38], [0.0, 7.38, 22.3], [0.0, 2.42, 23.31], [0.0, 11.97, 2.54], [0.0, 9.24, 3.48], [0.0, 14.26, 4.43], [0.0, 11.48, 5.43], [-0.0, 8.71, 6.38], [0.0, 13.71, 7.34], [-0.0, 10.94, 8.34], [-0.0, 8.16, 9.25], [-0.0, 13.13, 10.28], [1.44, 10.38, 11.44], [0.01, 15.4, 12.08], [1.44, 12.71, 13.38], [1.44, 8.73, 14.44], [0.01, 11.32, 15.58], [0.0, 14.06, 16.53], [0.0, 9.04, 17.47], [0.0, 11.82, 18.47], [-0.0, 14.6, 19.42], [0.0, 9.6, 20.38], [0.0, 12.38, 21.38], [0.0, 15.15, 22.3], [0.0, 10.19, 23.31], [2.88, 11.97, 2.54], [2.88, 9.24, 3.48], [2.88, 14.26, 4.43], [2.88, 11.48, 5.43], [2.88, 8.71, 6.38], [2.88, 13.71, 7.34], [2.88, 10.94, 8.33], [2.88, 8.16, 9.24], [2.88, 13.12, 10.27], [4.33, 10.38, 11.44], [2.88, 15.38, 12.09], [4.33, 12.71, 13.38], [4.33, 8.73, 14.44], [2.88, 11.32, 15.59], [2.88, 14.06, 16.53], [2.88, 9.04, 17.47], [2.88, 11.82, 18.47], [2.88, 14.6, 19.42], [2.88, 9.6, 20.38], [2.88, 12.38, 21.38], [2.88, 15.15, 22.3], [2.88, 10.19, 23.31], [-1.44, 10.38, 2.4], [-1.44, 15.42, 3.29], [-1.44, 12.6, 4.15], [-1.44, 9.8, 5.1], [-1.44, 14.81, 6.05], [-1.44, 12.04, 7.02], [-1.44, 9.28, 7.98], [-1.44, 14.25, 8.93], [-1.44, 11.6, 9.76], [-1.45, 8.5, 10.77], [-1.44, 13.92, 11.72], [-2.88, 11.78, 12.05], [-1.44, 10.68, 14.17], [-1.43, 12.9, 15.45], [-1.44, 7.88, 16.33], [-1.44, 10.7, 17.19], [-1.44, 13.5, 18.14], [-1.44, 8.5, 19.09], [-1.44, 11.27, 20.06], [-1.44, 14.04, 21.03], [-1.44, 9.06, 21.97], [-1.44, 11.72, 22.8], [-1.44, 14.82, 23.82], [1.44, 2.61, 2.4], [1.44, 7.65, 3.29], [1.44, 4.83, 4.15], [1.44, 2.04, 5.1], [1.44, 7.04, 6.05], [1.44, 4.27, 7.02], [1.44, 1.51, 7.98], [1.44, 6.48, 8.93], [1.44, 3.83, 9.76], [1.45, 0.73, 10.77], [1.44, 6.15, 11.72], [0.01, 3.99, 12.06], [1.45, 2.91, 14.17], [1.43, 5.13, 15.45], [1.44, 0.11, 16.33], [1.44, 2.93, 17.19], [1.44, 5.73, 18.14], [1.44, 0.73, 19.09], [1.44, 3.5, 20.06], [1.44, 6.27, 21.03], [1.44, 1.29, 21.97], [1.44, 3.95, 22.8], [1.44, 7.05, 23.82], [1.44, 10.38, 2.4], [1.44, 15.42, 3.29], [1.44, 12.6, 4.15], [1.44, 9.8, 5.1], [1.44, 14.81, 6.05], [1.44, 12.04, 7.02], [1.44, 9.28, 7.98], [1.44, 14.25, 8.93], [1.44, 11.6, 9.76], [1.44, 8.5, 10.75], [1.44, 13.9, 11.69], [-0.01, 11.76, 12.06], [1.45, 10.68, 14.18], [1.44, 12.92, 15.44], [1.44, 7.88, 16.35], [1.44, 10.7, 17.19], [1.44, 13.5, 18.15], [1.44, 8.5, 19.09], [1.44, 11.27, 20.06], [1.44, 14.04, 21.03], [1.44, 9.06, 21.97], [1.44, 11.72, 22.8], [1.44, 14.82, 23.82], [4.33, 10.38, 2.4], [4.33, 15.42, 3.29], [4.33, 12.6, 4.15], [4.33, 9.8, 5.1], [4.33, 14.81, 6.05], [4.33, 12.04, 7.02], [4.33, 9.28, 7.98], [4.33, 14.25, 8.93], [4.33, 11.59, 9.76], [4.33, 8.5, 10.75], [4.33, 13.9, 11.69], [2.88, 11.76, 12.05], [4.32, 10.68, 14.18], [4.33, 12.92, 15.44], [4.33, 7.88, 16.35], [4.33, 10.7, 17.19], [4.33, 13.5, 18.15], [4.33, 8.5, 19.09], [4.33, 11.27, 20.06], [4.33, 14.04, 21.03], [4.33, 9.06, 21.97], [4.33, 11.72, 22.8], [4.33, 14.82, 23.82], [2.88, 7.04, 14.14]], "top_of_the_easiest_route_A": [[-1.44, 10.6, 0.33], [-1.44, 14.56, 1.42], [-1.44, 12.93, 24.48], [-2.88, 7.93, 25.13], [1.44, 2.83, 0.33], [1.44, 6.79, 1.42], [1.44, 5.16, 24.48], [0.0, 0.16, 25.13], [1.44, 10.6, 0.33], [1.44, 14.56, 1.42], [1.44, 12.93, 24.48], [0.0, 7.93, 25.13], [4.33, 10.6, 0.33], [4.33, 14.56, 1.42], [4.33, 12.93, 24.48], [2.88, 7.93, 25.13], [-1.44, 12.62, 1.13], [-1.44, 9.42, 24.72], [-2.88, 11.55, 25.09], [1.44, 4.85, 1.13], [1.44, 1.65, 24.72], [0.0, 3.78, 25.09], [1.44, 12.62, 1.13], [1.44, 9.42, 24.72], [0.0, 11.55, 25.09], [4.33, 12.62, 1.13], [4.33, 9.42, 24.72], [2.88, 11.55, 25.09], [-2.89, 11.97, 2.54], [-2.89, 9.23, 3.48], [-2.89, 14.25, 4.42], [-2.89, 11.47, 5.42], [-2.89, 8.69, 6.37], [-2.89, 13.69, 7.32], [-2.89, 10.91, 8.32], [-2.89, 8.14, 9.26], [-2.89, 13.11, 10.23], [-1.45, 10.37, 11.4], [-2.92, 15.37, 12.0], [-1.42, 12.71, 13.35], [-1.44, 8.76, 14.47], [-2.88, 11.35, 15.58], [-2.88, 14.06, 16.58], [-2.88, 9.06, 17.48], [-2.88, 11.83, 18.48], [-2.88, 14.62, 19.44], [-2.88, 9.61, 20.39], [-2.88, 12.38, 21.38], [-2.88, 15.16, 22.31], [-2.88, 10.19, 23.31], [-0.0, 4.2, 2.54], [-0.0, 1.46, 3.48], [-0.0, 6.48, 4.42], [-0.0, 3.7, 5.42], [-0.0, 0.92, 6.37], [-0.0, 5.92, 7.33], [-0.0, 3.15, 8.32], [-0.01, 0.37, 9.26], [-0.0, 5.34, 10.26], [1.44, 2.59, 11.39], [-0.0, 7.6, 12.1], [1.4, 4.88, 13.34], [1.42, 0.97, 14.47], [0.0, 3.59, 15.59], [0.0, 6.31, 16.53], [0.0, 1.3, 17.49], [0.0, 4.07, 18.48], [0.0, 6.84, 19.43], [0.0, 1.84, 20.39], [0.0, 4.62, 21.38], [0.0, 7.39, 22.3], [0.0, 2.42, 23.31], [-0.0, 11.97, 2.54], [-0.0, 9.23, 3.48], [-0.0, 14.25, 4.42], [-0.0, 11.47, 5.42], [-0.0, 8.69, 6.37], [-0.0, 13.69, 7.32], [-0.0, 10.91, 8.32], [-0.01, 8.14, 9.24], [-0.0, 13.1, 10.23], [1.44, 10.38, 11.41], [0.01, 15.31, 12.1], [1.44, 12.7, 13.36], [1.4, 8.79, 14.47], [0.0, 11.35, 15.6], [0.01, 14.07, 16.56], [0.0, 9.06, 17.48], [0.0, 11.83, 18.48], [0.0, 14.61, 19.44], [0.0, 9.61, 20.38], [0.0, 12.38, 21.38], [0.0, 15.16, 22.31], [0.0, 10.19, 23.31], [2.88, 11.97, 2.54], [2.88, 9.23, 3.48], [2.88, 14.25, 4.42], [2.88, 11.47, 5.42], [2.88, 8.69, 6.37], [2.88, 13.69, 7.33], [2.88, 10.92, 8.32], [2.88, 8.14, 9.23], [2.88, 13.11, 10.26], [4.32, 10.38, 11.41], [2.89, 15.36, 12.1], [4.32, 12.7, 13.37], [4.32, 8.78, 14.56], [2.89, 11.36, 15.6], [2.89, 14.08, 16.54], [2.89, 9.07, 17.49], [2.89, 11.84, 18.48], [2.89, 14.62, 19.43], [2.89, 9.62, 20.39], [2.89, 12.38, 21.38], [2.89, 15.16, 22.3], [2.89, 10.19, 23.31], [-1.44, 10.38, 2.39], [-1.44, 15.42, 3.29], [-1.44, 12.59, 4.14], [-1.45, 9.79, 5.09], [-1.44, 14.79, 6.04], [-1.45, 12.02, 7.01], [-1.45, 9.25, 7.97], [-1.44, 14.24, 8.9], [-1.44, 11.57, 9.74], [-1.45, 8.47, 10.77], [-1.44, 13.84, 11.6], [-2.89, 11.74, 12.04], [-1.44, 10.69, 14.18], [-1.43, 12.93, 15.46], [-1.44, 7.9, 16.34], [-1.44, 10.72, 17.2], [-1.44, 13.51, 18.17], [-1.44, 8.51, 19.1], [-1.44, 11.28, 20.07], [-1.44, 14.05, 21.03], [-1.44, 9.07, 21.97], [-1.44, 11.72, 22.8], [-1.44, 14.82, 23.82], [1.44, 2.61, 2.4], [1.44, 7.65, 3.29], [1.44, 4.82, 4.14], [1.44, 2.02, 5.1], [1.44, 7.02, 6.04], [1.44, 4.25, 7.01], [1.44, 1.48, 7.98], [1.43, 6.46, 8.91], [1.44, 3.81, 9.74], [1.43, 0.68, 10.79], [1.46, 6.11, 11.68], [-0.0, 3.96, 12.04], [1.44, 2.91, 14.18], [1.46, 5.19, 15.41], [1.44, 0.12, 16.34], [1.45, 2.95, 17.19], [1.45, 5.74, 18.15], [1.44, 0.74, 19.1], [1.44, 3.51, 20.07], [1.44, 6.28, 21.03], [1.44, 1.3, 21.97], [1.44, 3.96, 22.8], [1.44, 7.05, 23.82], [1.44, 10.38, 2.39], [1.44, 15.42, 3.29], [1.44, 12.59, 4.14], [1.44, 9.79, 5.09], [1.44, 14.79, 6.04], [1.44, 12.02, 7.01], [1.44, 9.25, 7.97], [1.44, 14.23, 8.92], [1.44, 11.57, 9.74], [1.42, 8.49, 10.75], [1.44, 13.87, 11.66], [-0.01, 11.73, 12.04], [1.44, 10.7, 14.18], [1.44, 12.95, 15.44], [1.46, 7.89, 16.33], [1.45, 10.72, 17.2], [1.45, 13.51, 18.16], [1.44, 8.51, 19.1], [1.44, 11.28, 20.07], [1.44, 14.05, 21.03], [1.44, 9.07, 21.97], [1.44, 11.72, 22.8], [1.44, 14.82, 23.82], [4.33, 10.38, 2.39], [4.32, 15.42, 3.29], [4.32, 12.59, 4.14], [4.32, 9.79, 5.1], [4.32, 14.79, 6.04], [4.32, 12.02, 7.01], [4.33, 9.26, 7.98], [4.32, 14.23, 8.92], [4.33, 11.58, 9.75], [4.33, 8.48, 10.78], [4.33, 13.88, 11.67], [2.88, 11.74, 12.04], [4.32, 10.71, 14.19], [4.33, 12.95, 15.44], [4.33, 7.9, 16.39], [4.33, 10.73, 17.21], [4.33, 13.52, 18.15], [4.33, 8.52, 19.11], [4.33, 11.28, 20.07], [4.33, 14.05, 21.03], [4.33, 9.07, 21.98], [4.33, 11.73, 22.8], [4.33, 14.82, 23.82], [3.83, 7.02, 13.73]]}, "run_times": ["search for forms and paths on the learned potential PET-MAD (209 atoms): 10,458 s on 16 vCPUs (AMD EPYC).", "r²SCAN relaxations of forms, paths and saddles in the DFT code, 46 runs (209 atoms): 335 to 9,369 s each on 16 vCPUs (AMD EPYC, Intel Xeon).", "search for forms and paths on the learned potential PET-MAD, 10 runs (129 to 209 atoms): 4 to 3,038 s each on 8 vCPUs (AMD EPYC, Intel Xeon).", "r²SCAN single point, with a search for lower electronic states, in the DFT code, 12 runs (128 to 209 atoms): 2,145 to 6,465 s each on 16 vCPUs (AMD EPYC, AMD EPYC 9755, Intel Xeon, Intel Xeon 6975P-C).", "PBEsol stresses of the perfect crystal, for its lattice, in the DFT code (2 atoms): 7 s on 16 vCPUs (AMD EPYC).", "PBEsol single point, with a search for lower electronic states, in the DFT code, 6 runs (129 to 209 atoms): 30 to 46 s each on one H100.", "RPBE stresses of the perfect crystal, for its lattice, in the DFT code (2 atoms): 10 s on 16 vCPUs (AMD EPYC).", "RPBE single point, with a search for lower electronic states, in the DFT code, 6 runs (129 to 209 atoms): 24 to 63 s each on one H100.", "PBEsol single point, with a search for lower electronic states, in the DFT code, 2 runs (128 to 208 atoms): 1,396 to 1,589 s each on 16 vCPUs (AMD EPYC, Intel Xeon).", "RPBE single point, with a search for lower electronic states, in the DFT code, 2 runs (128 to 208 atoms): 1,427 to 1,585 s each on 16 vCPUs (Intel Xeon).", "r²SCAN relaxations of forms, paths and saddles in the DFT code, 2 runs (129 atoms): 661 to 1,578 s each on 8 vCPUs (AMD EPYC, Intel Xeon).", "r²SCAN single point, with a search for lower electronic states, in the DFT code, 2 runs (129 atoms): 39 to 44 s each on one H100."]}